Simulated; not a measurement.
{"formula": "La2Rh3IrGa4", "space_group": "P-4m2", "property": "plasma frequency and Fermi velocity", "method": {"name": "r²SCAN", "program": "The DFT code and BoltzTraP2 26.3.1", "known_error": "In our tests on 28 metals, its plasma frequencies missed the measured ones by 13% in the median and were mostly too high, most of all in the magnets Fe and FeSn, at 1.7 and 2.6 times the measured."}, "notes": ["BoltzTraP2 interpolated the bands from 276 irreducible k-points. The sums over the Fermi surface are at 300 K, without spin–orbit coupling. The plasma frequency is Drude's, unscreened. All electrons are taken to have one mean free path λ, which isn't calculated. Correlations that make electrons heavier are left out."], "structure": {"cell": {"a": 4.31, "c": 10.127}, "sites": [["La", "2g", 0, 0.5, 0.2517], ["Rh", "1a", 0, 0, 0], ["Rh", "1b", 0.5, 0.5, 0], ["Rh", "1c", 0.5, 0.5, 0.5], ["Ir", "1d", 0, 0, 0.5], ["Ga", "2g", 0, 0.5, 0.6197], ["Ga", "2g", 0, 0.5, 0.8826]], "relaxed_in": "r²SCAN", "starting_structure": "a guess, made by putting other elements into another crystal's structure, and relaxing or resizing it with learned potentials"}, "values": {"plasma_frequency_eV": 4.32, "rms_fermi_velocity_1e5_m_per_s": 5.54, "resistivity_times_mean_free_path_1e-16_ohm_m2": 15.9, "lowest_plasma_frequency_eV": 3.28, "highest_plasma_frequency_eV": 5.87, "resistivity_times_mean_free_path_along_best_axis_1e-16_ohm_m2": 9.27, "resistivity_times_mean_free_path_along_worst_axis_1e-16_ohm_m2": 24.6}, "ground_state": {"method": "r²SCAN", "program": "dft", "energy_above_hull_meV_per_atom": 0, "magnetic_order": "none"}, "notes_on_the_results": {"notes": ["The plasma frequency is 3.28 eV in the ab plane and 5.87 along c, with a root mean square of 4.32. On their own k-mesh, these sums have 0.44 states per eV and atom at the Fermi level.", "The resistivity times λ is 24.6 × 10⁻¹⁶ Ω m² in the ab plane and 9.27 along c, with a harmonic mean of 15.9."]}, "run_times": {"this_property": ["r²SCAN single point with band energies (10 atoms, 256 k-points, bands at 50 k-points): 30 s on 4 vCPUs (AMD EPYC).", "r²SCAN single point with band energies, 4 runs (10 atoms, 256 k-points): from 14 s (bands at 126 k-points) to 34 s (bands at 320 k-points) on 16 vCPUs (AMD EPYC), summing to 98 s.", "BoltzTraP2, band interpolation and Boltzmann transport, 3 runs (10 atoms, 8 bands): from 5 s (276 irreducible k-points) to 8 s (126 irreducible k-points) on 4 vCPUs (Intel Xeon), summing to 19 s.", "Together these used 29 vCPU-minutes."]}}